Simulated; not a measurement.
{"material": "Pm-3m LuPd(110) on I4₁/amd CaCrO₄(110)", "family": "metals on semiconductors and insulators", "design": {"substrate": "CaCrO4", "film": "LuPd", "fit": 1}, "method": "One abrupt interface between two stoichiometric slabs in vacuum, at 0 K, with the film strained to the substrate. Indices are on the axes of each space group's standard setting. Each crystal was relaxed beforehand in r²SCAN+rVV10 in VASP. The learned potential PET-MAD ranked its faces and endings, and with D3 chose the arrangement, and but for magnetic metals and some other magnets set the film's thinning and inner displacements and each slab's far face, which DFT holds as they are. r²SCAN+rVV10 in our DFT code (PAW, 480 eV, dipole correction) relaxed up to 6 Å on each side of the interface, and the same atoms of each slab alone, for up to three pairs of endings. The values are those of the pair with the highest work of separation less the cost of its two cuts, which is the potential's less what the bare slabs gain in DFT. Band edges are those of the unstrained bulk crystals in HSE06, plus any spin–orbit shift from r²SCAN in VASP, lined up by the atoms' potentials in each slab's middle, and followed to the interface along any field there.", "check_against_measurements": {"summary": "The barriers were compared with published measurements on 249 pairs, whatever face was measured and with a pair's two barriers related by its measured gap, and were 0.45 eV off for electrons and 0.53 for holes (root mean square), with the largest misses on wide gaps. Their differences between two substrates under one metal beat predicting none, though for electrons only narrowly without the gaps of over 5 eV, but those between two metals on one substrate didn't: they were 0.44 eV off against 0.38, though 70% of those measured at 0.2 eV or more had the right sign. The works were compared with those of 62 pairs, mostly from liquid drops on ceramics or glass and then raised by 28% (the median by which the solid metals' calculated surface energies exceed their liquids' measured surface tensions), and were 0.76 J/m² too high on average, most of all on nitrides, SiC and diamond, and their differences were worse than predicting none (1.04 against 0.54 J/m²). The dipole is unchecked. Where two metals' barriers were calculated to differ by 0.65 eV or more, the measured difference was typically a third of that, so a ranking of metals is the calculation's, and may not hold in real contacts. The 25 electron barriers that were calculated at 0.6 eV or less, with 1.5 eV or more for holes, were 0.5 eV too low on average. About a fifth of the library was added after this comparison: most of its magnets, ordered alloys and semimetals, every crystal of over 24 atoms, and those with Pr, Nd or a noble gas. Eleven electron barriers with those metals, seven of them Cr's, were then 0.77 eV off, or 0.43 without Cr on BN, which was 2.2 eV too low. Three more were stopped unfinished.", "properties": {"electron barrier": {"bar": "missed, with an error in a change of substrate of 0.63 eV, against a bar of 0.40 and 1.31 for predicting no change", "least_change_taken_as_resolved": "0.65 eV"}, "hole barrier": {"bar": "missed, with an error in a change of substrate of 0.80 eV, against a bar of 0.40 and 1.71 for predicting no change", "least_change_taken_as_resolved": "0.8 eV"}}, "failed": {"a barrier's change between two metals on one substrate": "an error of 0.44 eV, against a bar of 0.40 and 0.38 for predicting no change", "work of separation": "an error in a change of 1.04 J/m², against a bar of 0.45 and 0.54 for predicting no change"}}, "known_limit": "Against measurements of liquid metals on crystals with a gap, this method's works of separation did worse than predicting no change. They are those of ideal, clean faces, and can be many times the measured ones, above all on diamond, SiC and nitrides. Where our DFT code holds a lanthanide's 4f shell in the core, it uses pslibrary's PAW files with an added f projector. That projector was set by agreement with VASP, so a repeat in VASP isn't wholly independent. Our DFT code often warns that a k-mesh, which is shifted off Γ, lacks the crystal's symmetry. For 107 bulk crystals with that warning, the HSE06 gaps were within 0.1 eV of VASP's. Its effect on the slabs is untested.", "warnings": ["The 4f electrons of Lu are held in the core, as for a trivalent atom, by pslibrary's PAW files with an added f projector that was set by agreement with VASP.", "Nothing tests how far the two crystals would react in time, or whether this interface could be grown. Other faces, endings or oxygen contents can give very different values."], "caution": "Some of these results are doubtful; see the notes after them.", "substrate": {"formula": "CaCrO4", "space_group": "I4_1/amd", "lattice_lengths_A": [7.217, 7.217, 6.256], "face": "(110)", "cells_in_the_ending": 1, "outer_planes_before_relaxing": "O₂, CaCr at 0.9 Å, O₂ at 1.9 Å, O₂ at 2.6 Å", "on_the_relaxed_bare_face": "each element's outermost atom lies at a depth of 0.0 Å for O, 0.9 Å for Cr and 1.1 Å for Ca", "hse06_gap_eV": 3.56, "r2scan_rvv10_gap_without_spin_orbit_coupling_eV": 2.47, "spin_orbit_coupling_included": false, "bare_ionisation_energy_eV": 8.57, "bare_electron_affinity_eV": 5.01}, "film": {"formula": "LuPd", "space_group": "Pm-3m", "lattice_lengths_A": [3.395, 3.395, 3.395], "face": "(110)", "cells_in_the_ending": 1, "outer_planes_before_relaxing": "LuPd, LuPd at 2.4 Å", "on_the_relaxed_bare_face": "each element's outermost atom lies at a depth of 0.0 Å for Lu and 0.3 Å for Pd", "note": "The lattice lengths are the unstrained crystal's, and the bare levels the strained film's.", "bare_work_function_eV": 3.52}, "fit": "8 cells of LuPd(110) on 4 of CaCrO₄(110), with [1-1-1] along [1-1-1], in 127.7 Å² and 272 atoms; the film is strained by +2.4% and −4.4% in the plane and +1.4% along its normal", "values": {"electron_barrier_eV": 0.3, "hole_barrier_eV": 3.26, "work_of_separation_J_per_m2": 2.27, "shortest_distance_across_A": 2.02, "interface_dipole_eV": -1.79}, "standard_errors": {"electron_barrier_eV": 0.2, "hole_barrier_eV": 0.2, "interface_dipole_eV": 0.2}, "definitions": {"electron_barrier_eV": "The substrate's conduction edge less the Fermi level.", "hole_barrier_eV": "The Fermi level less the substrate's valence edge.", "work_of_separation_J_per_m2": "The energy to part the interface into two relaxed slabs, with the film still strained.", "shortest_distance_across_A": "The shortest distance between an atom of the substrate and one of the film.", "interface_dipole_eV": "How far joining raises the film's levels against the substrate's, from where a common vacuum level puts them.", "standard_errors": "Rough allowances for tied endings, a field in a slab, charge in r²SCAN's bands or a semimetal's gap on the k-mesh. They aren't statistical, and leave out the method's own error."}, "search": ["the learned potential PET-MAD, with D3's dispersion, relaxed 32 placings, and has a work of separation of 2.18 J/m² for this one", "CaCrO₄ ends, before relaxing and in one cell of its face, in O₂, CaCr at 0.9 Å, O₂ at 1.9 Å, O₂ at 2.6 Å", "LuPd ends, before relaxing and in one cell of its face, in LuPd, LuPd at 2.4 Å"], "other_endings": [], "bonding": "shortest distance across 2.02 Å (Lu–O, the film's atom first); contacts within 1.17 times their covalent radii and 0.7 Å of both atoms' shortest: Lu–O 12.5 per nm² at 2.02–2.28 Å, Pd–O 0.8 per nm² at 2.30 Å, Pd–Cr 0.8 per nm² at 2.79 Å, Pd–Ca 0.8 per nm² at 3.59 Å", "structure": {"cell_A": [[5.986, 0.0, 0.0], [1.106, 21.336, 0.0], [0.0, 0.0, 44.8]], "symbols": "O O Ca Cr O O O O Ca Cr O O O O Ca Cr O O O O Ca Cr O O O O Ca Cr O O O O Ca Cr O O O O Ca Cr O O O O Ca Cr O O O O Ca Cr O O O O Ca Cr O O O O Ca Cr O O O O Ca Cr O O O O Ca Cr O O O O Ca Cr O O O O Ca Cr O O O O Ca Cr O O O O Ca Cr O O O O Ca Cr O O O O Ca Cr O O O O Ca Cr O O O O Ca Cr O O O O Ca Cr O O O O Ca Cr O O O O Ca Cr O O O O Ca Cr O O O O Ca Cr O O O O Ca Cr O O O O Ca Cr O O O O Ca Cr O O O O Ca Cr O O O O Ca Cr O O O O Ca Cr O O Lu Pd Lu Pd Lu Pd Lu Pd Lu Pd Lu Pd Lu Pd Lu Pd Lu Pd Lu Pd Lu Pd Lu Pd Lu Pd Lu Pd Lu Pd Lu Pd Lu Pd Lu Pd Lu Pd Lu Pd Lu Pd Lu Pd Lu Pd Lu Pd Lu Pd Lu Pd Lu Pd Lu Pd Lu Pd Lu Pd Lu Pd Lu Pd Lu Pd Lu Pd Lu Pd Lu Pd Lu Pd Lu Pd Lu Pd Lu Pd", "substrate_atoms": 192, "positions_from_the_learned_potential_A": [[4.77, 1.31, 6.54], [4.5, 4.01, 6.53], [6.26, 5.33, 7.61], [4.63, 2.66, 7.43], [3.27, 2.35, 8.35], [5.97, 2.98, 8.36], [1.31, 0.36, 9.13], [1.95, 4.98, 9.14], [1.63, 2.67, 10.01], [7.09, 21.34, 10.05], [5.74, 1.33, 10.97], [3.52, 4.0, 10.96], [0.54, 4.01, 11.65], [2.73, 1.33, 11.65], [4.63, 2.67, 12.58], [2.99, -0.0, 12.58], [4.95, 4.96, 13.5], [4.31, 0.38, 13.5], [2.95, 3.04, 14.2], [0.32, 2.29, 14.2], [0.0, 0.0, 15.13], [1.63, 2.67, 15.13], [1.37, 4.01, 16.05], [1.9, 1.32, 16.05], [4.89, 1.32, 16.75], [4.37, 4.01, 16.75], [0.28, 5.33, 17.68], [4.63, 2.67, 17.68], [3.31, 2.29, 18.6], [5.94, 3.04, 18.6], [1.32, 0.38, 19.3], [1.95, 4.96, 19.3], [1.63, 2.67, 20.23], [0.0, 0.0, 20.23], [5.73, 1.32, 21.18], [3.53, 4.0, 21.18], [0.6, 3.95, 21.94], [2.77, 1.27, 21.9], [4.56, 2.66, 22.7], [4.21, 21.31, 22.83], [5.1, 4.74, 23.88], [4.39, 0.45, 23.76], [2.92, 2.97, 24.59], [0.64, 1.65, 26.13], [1.2, 20.84, 25.13], [2.1, 2.57, 25.97], [2.0, 4.3, 26.77], [3.45, 1.84, 27.06], [2.05, 6.65, 6.54], [1.78, 9.34, 6.53], [3.54, 10.67, 7.61], [1.91, 8.0, 7.43], [0.55, 7.68, 8.35], [3.26, 8.31, 8.36], [4.58, 5.69, 9.13], [5.22, 10.31, 9.14], [4.9, 8.0, 10.01], [3.27, 5.33, 10.05], [3.02, 6.66, 10.97], [0.81, 9.34, 10.96], [3.81, 9.34, 11.65], [6.0, 6.66, 11.65], [1.91, 8.0, 12.58], [6.26, 5.33, 12.58], [2.23, 10.29, 13.5], [1.59, 5.71, 13.5], [6.22, 8.38, 14.2], [3.59, 7.62, 14.2], [3.27, 5.33, 15.13], [4.9, 8.0, 15.13], [4.64, 9.35, 16.05], [5.17, 6.66, 16.05], [2.17, 6.66, 16.75], [1.65, 9.35, 16.75], [3.55, 10.67, 17.68], [1.91, 8.0, 17.68], [0.59, 7.62, 18.6], [3.23, 8.38, 18.6], [4.59, 5.71, 19.3], [5.22, 10.29, 19.3], [4.9, 8.0, 20.23], [3.27, 5.33, 20.23], [2.98, 6.65, 21.17], [0.8, 9.35, 21.19], [3.73, 9.27, 21.96], [5.91, 6.59, 22.0], [1.85, 8.01, 22.85], [0.33, 5.27, 22.87], [2.24, 10.33, 23.84], [1.64, 5.73, 23.74], [6.17, 8.55, 24.56], [3.47, 7.54, 24.89], [3.34, 5.27, 25.1], [4.87, 8.18, 25.5], [4.56, 9.7, 26.58], [5.6, 7.05, 26.78], [5.32, 11.98, 6.54], [5.05, 14.68, 6.53], [6.81, 16.0, 7.61], [5.18, 13.33, 7.43], [3.82, 13.02, 8.35], [6.53, 13.65, 8.36], [1.86, 11.02, 9.13], [2.5, 15.65, 9.14], [2.19, 13.33, 10.01], [6.54, 10.67, 10.05], [6.29, 12.0, 10.97], [4.08, 14.67, 10.96], [1.09, 14.67, 11.65], [3.28, 11.99, 11.65], [5.18, 13.33, 12.58], [3.55, 10.67, 12.58], [5.5, 15.62, 13.5], [4.86, 11.04, 13.5], [3.5, 13.71, 14.2], [0.87, 12.96, 14.2], [6.54, 10.67, 15.13], [2.19, 13.33, 15.13], [1.93, 14.68, 16.05], [2.45, 11.99, 16.05], [5.44, 11.99, 16.75], [4.92, 14.68, 16.75], [0.83, 16.0, 17.68], [5.18, 13.33, 17.68], [3.86, 12.96, 18.6], [6.5, 13.71, 18.6], [1.87, 11.04, 19.3], [2.51, 15.62, 19.3], [2.19, 13.33, 20.23], [6.54, 10.67, 20.23], [6.28, 12.02, 21.14], [4.09, 14.67, 21.16], [1.2, 14.75, 21.98], [3.24, 11.95, 21.87], [5.16, 13.3, 22.68], [3.5, 10.65, 22.82], [5.43, 15.71, 23.64], [4.84, 11.01, 23.68], [3.53, 13.49, 24.46], [0.69, 12.9, 24.39], [6.43, 10.75, 25.26], [2.07, 13.25, 25.2], [1.85, 14.71, 26.2], [2.02, 12.11, 26.62], [2.6, 17.32, 6.54], [2.33, 20.01, 6.53], [4.09, 21.33, 7.61], [2.46, 18.67, 7.43], [1.1, 18.35, 8.35], [3.81, 18.98, 8.36], [5.13, 16.36, 9.13], [5.77, 20.98, 9.14], [5.46, 18.67, 10.01], [3.82, 16.0, 10.05], [3.57, 17.33, 10.97], [1.36, 20.01, 10.96], [4.36, 20.01, 11.65], [6.55, 17.33, 11.65], [2.46, 18.67, 12.58], [6.82, 16.0, 12.58], [2.78, 20.96, 13.5], [2.15, 16.38, 13.5], [6.77, 19.05, 14.2], [4.14, 18.29, 14.2], [3.82, 16.0, 15.13], [5.46, 18.67, 15.13], [5.2, 20.01, 16.05], [5.72, 17.32, 16.05], [2.73, 17.32, 16.75], [2.2, 20.01, 16.75], [4.1, 21.34, 17.68], [2.46, 18.67, 17.68], [1.15, 18.29, 18.6], [3.78, 19.05, 18.6], [5.14, 16.38, 19.3], [5.77, 20.96, 19.3], [5.46, 18.67, 20.23], [3.82, 16.0, 20.23], [3.59, 17.34, 21.17], [1.37, 20.0, 21.16], [4.51, 19.97, 21.94], [6.55, 17.38, 21.81], [2.53, 18.69, 22.55], [6.79, 16.1, 22.8], [2.87, 20.83, 23.69], [2.05, 16.68, 23.76], [5.69, 19.12, 24.99], [3.01, 19.27, 26.1], [3.61, 15.7, 24.98], [4.55, 18.6, 26.02], [6.82, 20.54, 27.36], [4.66, 16.92, 26.47], [4.73, 16.61, 38.27], [5.62, 19.28, 37.97], [6.68, 17.94, 35.73], [3.68, 17.95, 35.89], [4.74, 16.62, 33.35], [5.63, 19.28, 33.35], [6.68, 17.99, 30.97], [3.7, 18.01, 30.81], [4.84, 16.55, 28.49], [5.36, 19.31, 28.66], [2.63, 19.28, 38.27], [2.4, 0.61, 37.97], [4.57, 20.61, 35.73], [1.58, 20.61, 35.89], [2.64, 19.28, 33.35], [2.42, 0.62, 33.35], [4.65, 20.64, 30.94], [1.7, 20.6, 30.94], [2.37, 19.42, 28.19], [2.43, 0.59, 28.9], [5.4, 0.61, 38.27], [0.3, 3.27, 37.97], [1.36, 1.94, 35.73], [4.35, 1.94, 35.89], [5.41, 0.62, 33.35], [0.31, 3.28, 33.35], [1.26, 1.95, 30.96], [4.29, 2.01, 30.93], [5.34, 1.14, 27.86], [6.04, 3.58, 28.97], [3.29, 3.27, 38.27], [4.18, 5.94, 37.97], [5.24, 4.61, 35.73], [2.24, 4.61, 35.89], [3.3, 3.28, 33.35], [4.19, 5.95, 33.35], [5.14, 4.72, 31.08], [2.11, 4.66, 30.96], [3.08, 3.43, 28.49], [4.13, 5.98, 28.82], [1.19, 5.94, 38.27], [2.07, 8.61, 37.97], [3.13, 7.28, 35.73], [6.12, 7.28, 35.89], [1.2, 5.95, 33.35], [2.08, 8.62, 33.35], [3.08, 7.28, 30.94], [6.12, 7.32, 30.9], [1.07, 5.94, 27.88], [2.15, 8.58, 28.76], [5.07, 8.61, 38.27], [5.95, 11.28, 37.97], [1.03, 9.94, 35.73], [4.02, 9.94, 35.89], [5.08, 8.62, 33.35], [5.96, 11.28, 33.35], [1.16, 9.95, 30.93], [4.13, 9.91, 30.83], [5.22, 8.56, 28.34], [6.18, 11.29, 28.78], [2.96, 11.28, 38.27], [3.84, 13.94, 37.97], [4.9, 12.61, 35.73], [1.91, 12.61, 35.89], [2.97, 11.28, 33.35], [3.86, 13.95, 33.35], [5.07, 12.55, 30.94], [2.15, 12.56, 30.76], [3.34, 11.06, 27.89], [4.26, 13.77, 28.77], [0.85, 13.94, 38.27], [1.74, 16.61, 37.97], [2.8, 15.28, 35.73], [5.79, 15.28, 35.89], [0.86, 13.95, 33.35], [1.75, 16.62, 33.35], [2.89, 15.23, 30.95], [5.91, 15.26, 30.96], [1.34, 13.85, 28.05], [1.77, 16.64, 28.9]], "relaxed_positions_A": [[4.77, 1.31, 6.54], [4.5, 4.01, 6.53], [6.26, 5.33, 7.61], [4.63, 2.66, 7.43], [3.27, 2.35, 8.35], [5.97, 2.98, 8.36], [1.31, 0.36, 9.13], [1.95, 4.98, 9.14], [1.63, 2.67, 10.01], [7.09, 21.34, 10.05], [5.74, 1.33, 10.97], [3.52, 4.0, 10.96], [0.54, 4.01, 11.65], [2.73, 1.33, 11.65], [4.63, 2.67, 12.58], [2.99, 0.0, 12.58], [4.95, 4.96, 13.5], [4.31, 0.38, 13.5], [2.95, 3.04, 14.2], [0.32, 2.29, 14.2], [0.0, 0.0, 15.13], [1.63, 2.67, 15.13], [1.37, 4.01, 16.05], [1.9, 1.32, 16.05], [4.89, 1.32, 16.75], [4.37, 4.01, 16.75], [0.28, 5.33, 17.68], [4.63, 2.67, 17.68], [3.31, 2.29, 18.6], [5.94, 3.04, 18.6], [1.32, 0.38, 19.3], [1.95, 4.96, 19.3], [1.63, 2.67, 20.23], [0.0, 0.0, 20.23], [5.73, 1.33, 21.17], [3.52, 4.0, 21.17], [0.58, 3.95, 21.89], [2.75, 1.28, 21.9], [4.56, 2.66, 22.7], [4.19, 21.3, 22.82], [5.09, 4.76, 23.84], [4.39, 0.45, 23.75], [2.95, 2.97, 24.59], [0.67, 1.64, 26.11], [1.16, 20.82, 25.12], [2.13, 2.55, 25.95], [2.04, 4.3, 26.76], [3.5, 1.87, 27.08], [2.05, 6.65, 6.54], [1.78, 9.34, 6.53], [3.54, 10.67, 7.61], [1.91, 8.0, 7.43], [0.55, 7.68, 8.35], [3.26, 8.31, 8.36], [4.58, 5.69, 9.13], [5.22, 10.31, 9.14], [4.9, 8.0, 10.01], [3.27, 5.33, 10.05], [3.02, 6.66, 10.97], [0.81, 9.34, 10.96], [3.81, 9.34, 11.65], [6.0, 6.66, 11.65], [1.91, 8.0, 12.58], [6.26, 5.33, 12.58], [2.23, 10.29, 13.5], [1.59, 5.71, 13.5], [6.22, 8.38, 14.2], [3.59, 7.62, 14.2], [3.27, 5.33, 15.13], [4.9, 8.0, 15.13], [4.64, 9.35, 16.05], [5.17, 6.66, 16.05], [2.17, 6.66, 16.75], [1.65, 9.35, 16.75], [3.55, 10.67, 17.68], [1.91, 8.0, 17.68], [0.59, 7.62, 18.6], [3.23, 8.38, 18.6], [4.59, 5.71, 19.3], [5.22, 10.29, 19.3], [4.9, 8.0, 20.23], [3.27, 5.33, 20.23], [2.99, 6.66, 21.17], [0.79, 9.35, 21.18], [3.73, 9.27, 21.94], [5.92, 6.63, 21.97], [1.86, 8.01, 22.86], [0.32, 5.28, 22.82], [2.25, 10.35, 23.82], [1.65, 5.74, 23.7], [6.21, 8.54, 24.58], [3.47, 7.56, 24.87], [3.34, 5.28, 25.06], [4.88, 8.18, 25.48], [4.6, 9.71, 26.61], [5.6, 7.06, 26.8], [5.32, 11.98, 6.54], [5.05, 14.68, 6.53], [6.81, 16.0, 7.61], [5.18, 13.33, 7.43], [3.82, 13.02, 8.35], [6.53, 13.65, 8.36], [1.86, 11.02, 9.13], [2.5, 15.65, 9.14], [2.19, 13.33, 10.01], [6.54, 10.67, 10.05], [6.29, 12.0, 10.97], [4.08, 14.67, 10.96], [1.09, 14.67, 11.65], [3.28, 11.99, 11.65], [5.18, 13.33, 12.58], [3.55, 10.67, 12.58], [5.5, 15.62, 13.5], [4.86, 11.04, 13.5], [3.5, 13.71, 14.2], [0.87, 12.96, 14.2], [6.54, 10.67, 15.13], [2.19, 13.33, 15.13], [1.93, 14.68, 16.05], [2.45, 11.99, 16.05], [5.44, 11.99, 16.75], [4.92, 14.68, 16.75], [0.83, 16.0, 17.68], [5.18, 13.33, 17.68], [3.86, 12.96, 18.6], [6.5, 13.71, 18.6], [1.87, 11.04, 19.3], [2.51, 15.62, 19.3], [2.19, 13.33, 20.23], [6.54, 10.67, 20.23], [6.28, 12.02, 21.13], [4.08, 14.67, 21.15], [1.18, 14.73, 21.95], [3.25, 11.96, 21.85], [5.17, 13.32, 22.68], [3.51, 10.65, 22.8], [5.44, 15.69, 23.64], [4.86, 11.02, 23.66], [3.59, 13.49, 24.48], [0.74, 12.9, 24.35], [6.43, 10.75, 25.24], [2.11, 13.23, 25.18], [1.86, 14.71, 26.18], [2.0, 12.11, 26.64], [2.6, 17.32, 6.54], [2.33, 20.01, 6.53], [4.09, 21.33, 7.61], [2.46, 18.67, 7.43], [1.1, 18.35, 8.35], [3.81, 18.98, 8.36], [5.13, 16.36, 9.13], [5.77, 20.98, 9.14], [5.46, 18.67, 10.01], [3.82, 16.0, 10.05], [3.57, 17.33, 10.97], [1.36, 20.01, 10.96], [4.36, 20.01, 11.65], [6.55, 17.33, 11.65], [2.46, 18.67, 12.58], [6.82, 16.0, 12.58], [2.78, 20.96, 13.5], [2.15, 16.38, 13.5], [6.77, 19.05, 14.2], [4.14, 18.29, 14.2], [3.82, 16.0, 15.13], [5.46, 18.67, 15.13], [5.2, 20.01, 16.05], [5.72, 17.32, 16.05], [2.73, 17.32, 16.75], [2.2, 20.01, 16.75], [4.1, 21.34, 17.68], [2.46, 18.67, 17.68], [1.15, 18.29, 18.6], [3.78, 19.05, 18.6], [5.14, 16.38, 19.3], [5.77, 20.96, 19.3], [5.46, 18.67, 20.23], [3.82, 16.0, 20.23], [3.59, 17.35, 21.16], [1.37, 19.99, 21.15], [4.49, 19.96, 21.92], [6.54, 17.38, 21.81], [2.51, 18.68, 22.55], [6.79, 16.09, 22.78], [2.85, 20.82, 23.69], [2.07, 16.66, 23.73], [5.64, 19.11, 24.96], [2.96, 19.22, 26.13], [3.62, 15.72, 25.0], [4.54, 18.61, 26.04], [6.83, 20.56, 27.36], [4.65, 16.93, 26.52], [4.72, 16.61, 38.22], [5.61, 19.27, 37.92], [6.67, 17.94, 35.68], [3.67, 17.94, 35.84], [4.74, 16.61, 33.31], [5.62, 19.28, 33.31], [6.67, 17.99, 30.91], [3.69, 18.0, 30.75], [4.84, 16.53, 28.49], [5.36, 19.31, 28.62], [2.62, 19.27, 38.22], [2.39, 0.6, 37.92], [4.56, 20.61, 35.68], [1.57, 20.61, 35.84], [2.63, 19.28, 33.31], [2.41, 0.61, 33.31], [4.62, 20.63, 30.88], [1.66, 20.61, 30.92], [2.37, 19.44, 28.17], [2.43, 0.6, 28.87], [5.39, 0.6, 38.22], [0.29, 3.27, 37.92], [1.35, 1.94, 35.68], [4.34, 1.94, 35.84], [5.4, 0.61, 33.31], [0.3, 3.28, 33.31], [1.27, 1.95, 30.91], [4.29, 1.99, 30.89], [5.39, 1.16, 27.83], [6.08, 3.59, 28.97], [3.28, 3.27, 38.22], [4.17, 5.94, 37.92], [5.23, 4.6, 35.68], [2.24, 4.61, 35.84], [3.3, 3.28, 33.31], [4.18, 5.95, 33.31], [5.14, 4.7, 31.03], [2.12, 4.65, 30.94], [3.11, 3.45, 28.45], [4.14, 5.99, 28.79], [1.18, 5.94, 38.22], [2.06, 8.6, 37.92], [3.12, 7.27, 35.68], [6.11, 7.27, 35.84], [1.19, 5.95, 33.31], [2.08, 8.61, 33.31], [3.08, 7.27, 30.89], [6.1, 7.32, 30.92], [1.05, 5.9, 27.81], [2.17, 8.56, 28.75], [5.06, 8.6, 38.22], [5.94, 11.27, 37.92], [1.02, 9.94, 35.68], [4.01, 9.94, 35.84], [5.07, 8.61, 33.31], [5.96, 11.28, 33.31], [1.15, 9.95, 30.86], [4.13, 9.91, 30.81], [5.23, 8.56, 28.3], [6.18, 11.34, 28.77], [2.95, 11.27, 38.22], [3.83, 13.94, 37.92], [4.9, 12.61, 35.68], [1.9, 12.61, 35.84], [2.96, 11.28, 33.31], [3.85, 13.95, 33.31], [5.05, 12.56, 30.9], [2.14, 12.55, 30.75], [3.36, 11.05, 27.84], [4.27, 13.76, 28.74], [0.84, 13.94, 38.22], [1.73, 16.61, 37.92], [2.79, 15.27, 35.68], [5.78, 15.28, 35.84], [0.86, 13.95, 33.31], [1.74, 16.61, 33.31], [2.86, 15.23, 30.9], [5.89, 15.27, 30.97], [1.4, 13.85, 27.99], [1.75, 16.64, 28.88]], "largest_force_eV_per_A": 0.069}, "notes_on_the_results": {"warnings": ["The Fermi level has reached r²SCAN's own conduction band, whose carriers hold it back, so the barriers are less sure. The edges are read just behind the relaxed atoms.", "The joined cell has rearranged, moving an atom of O in CaCrO₄ by 2.3 Å, and another search could end elsewhere.", "The crystals have begun to react or mix, and the values include that. These atoms have lost at least half of their shortest bonds to their own crystal, and are bonded to the other: 1 O of CaCrO₄ (from Cr to Lu)."]}, "run_times": ["structure search with the learned potential PET-MAD and D3 (272 atoms): 1,060 s on 16 vCPUs (AMD EPYC).", "r²SCAN+rVV10 potentials and edges of a bulk crystal in our DFT code (12 atoms): 6 s on 16 vCPUs (Intel Xeon).", "HSE06 band edges of a bulk crystal in our DFT code (12 atoms): 11 s on 16 vCPUs (Intel Xeon).", "r²SCAN+rVV10 relaxation of a slab in our DFT code (272 atoms): 20,729 s on 60 vCPUs (Intel Xeon).", "r²SCAN+rVV10 single point of a slab in our DFT code (272 atoms): 7,760 s on 60 vCPUs (Intel Xeon).", "r²SCAN+rVV10 relaxation of a slab in our DFT code (192 atoms): 418 s on 16 vCPUs (Intel Xeon).", "r²SCAN+rVV10 single point of a slab in our DFT code (192 atoms): 469 s on 16 vCPUs (Intel Xeon).", "r²SCAN+rVV10 relaxation of a slab in our DFT code (80 atoms): 949 s on 16 vCPUs (Intel Xeon).", "r²SCAN+rVV10 single point of a slab in our DFT code (80 atoms): 389 s on 16 vCPUs (Intel Xeon)."]}